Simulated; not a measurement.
{"series": "Cu clusters on Rh(111)", "what_changes": "the number of atoms", "about": "These values are gathered from the members' own records, and the series may have further members that aren't given here. A pair of members is compared in the methods that have both. The methods disagree on it if two put it in opposite orders, each by more than any stated margin, and it's otherwise too close to tell if one is within that margin. Signs are counted likewise. A percentage is null where the mean size is within the margin. Agreement between methods doesn't show that they're right.", "quantities": [{"quantity": "binding of the last atom, against a lone adatom, in eV", "methods_and_checks": ["Slab DFT in our DFT code, on the lowest flat and heaped clusters that a search with learned potentials and DFT found. Each semilocal method relaxed those, and any hybrid's or VASP's values are single points. A positive binding is a gain. One that breaks or much stretches a bond of the slab counts as reacted, and is used only where no other was found, or where most clusters react. A cluster is heaped if an atom sits on top of others, or stands over 1.2 Å above one and clearly further from the slab, so an upright one counts. Any other is called flat, and can be tilted, puckered or even three-dimensional. Either may be a saddle. This method missed our own marks against measurements. In r²SCAN+rVV10, dimers' binding on metals had a median error of 47% (0.09 eV; always guessing the measured median gives 34%), too strong in 6 of 14, with the right sign in 10 of 11 changes over 0.1 eV. Lone atoms' binding, nearly all on metals, had a median error of 26% (0.53 eV; always guessing the measured median gives 15%), too strong in 21 of 26, with the right sign in 48 of 62 changes over 0.1 eV. Whether the flat cluster of six is the lower gave the observed wetting in 50 of 59 pairs, and wrongly said 'wets' in 9 and 'does not wet' in 0, while guessing that metals alone are wetted gets 50. No nitride, silica or passivated face was among these. The search can miss a form's lowest cluster, and the slab, its mesh or a sheet's cell can be too small. A search of twice the effort from another seed, on 25 random pairs whose surface mostly stays intact, ended over 0.1 eV lower for 8 of 129 structures and as much higher for 1 (by at most 1.2 eV, or 11% of that one's binding against free atoms). It found 6 forms that the first hadn't, and missed 3. With a denser mesh (and a metal one layer thicker) or a wider sheet, the binding per atom of 12 clusters of four against free atoms moved by at most 0.09 eV (2%). Heaped less flat moved by at most 0.11 eV (10% of its mean size), but for one case whose new search missed the lowest heap, by 2.0 eV."], "members": [{"member": "2 atoms", "note": "Its own record lists doubts.", "PBEsol": 0.26, "r²SCAN+rVV10": 0.27, "RPBE": 0.21}, {"member": "3 atoms", "note": "Its own record lists doubts.", "PBEsol": 0.56, "r²SCAN+rVV10": 0.58, "RPBE": 0.42}, {"member": "4 atoms", "note": "Its own record lists doubts.", "PBEsol": 0.48, "r²SCAN+rVV10": 0.5, "RPBE": 0.36}, {"member": "5 atoms", "note": "Its own record lists doubts.", "PBEsol": 0.58, "r²SCAN+rVV10": 0.61, "RPBE": 0.45}, {"member": "6 atoms", "note": "Its own record lists doubts.", "PBEsol": 0.6, "r²SCAN+rVV10": 0.63, "RPBE": 0.47}], "agreement": {"margin": 0.05, "all methods": {"on_each_member's_sign": {"agree": 5, "disagree": 0}, "on_each_pair's_order": {"agree": 7, "disagree": 0, "too_close_to_tell": 3}}, "r²SCAN+rVV10 against PBEsol": {"on_each_member's_sign": {"agree": 5, "disagree": 0}, "on_each_pair's_order": {"agree": 7, "disagree": 0, "too_close_to_tell": 3}, "mean_difference": 0.022, "mean_absolute_difference_as_percent_of_the_mean_size": 4.4, "mean_absolute_difference_in_changes_between_members_as_percent_of_their_mean_size": 6.4}, "RPBE against PBEsol": {"on_each_member's_sign": {"agree": 5, "disagree": 0}, "on_each_pair's_order": {"agree": 7, "disagree": 0, "too_close_to_tell": 3}, "mean_difference": -0.114, "mean_absolute_difference_as_percent_of_the_mean_size": 23.0, "mean_absolute_difference_in_changes_between_members_as_percent_of_their_mean_size": 24.4}}}, {"quantity": "energy per atom over the bulk metal, in eV", "methods_and_checks": ["Slab DFT in our DFT code, on the lowest flat and heaped clusters that a search with learned potentials and DFT found. Each semilocal method relaxed those, and any hybrid's or VASP's values are single points. A positive binding is a gain. One that breaks or much stretches a bond of the slab counts as reacted, and is used only where no other was found, or where most clusters react. A cluster is heaped if an atom sits on top of others, or stands over 1.2 Å above one and clearly further from the slab, so an upright one counts. Any other is called flat, and can be tilted, puckered or even three-dimensional. Either may be a saddle. This method missed our own marks against measurements. In r²SCAN+rVV10, dimers' binding on metals had a median error of 47% (0.09 eV; always guessing the measured median gives 34%), too strong in 6 of 14, with the right sign in 10 of 11 changes over 0.1 eV. Lone atoms' binding, nearly all on metals, had a median error of 26% (0.53 eV; always guessing the measured median gives 15%), too strong in 21 of 26, with the right sign in 48 of 62 changes over 0.1 eV. Whether the flat cluster of six is the lower gave the observed wetting in 50 of 59 pairs, and wrongly said 'wets' in 9 and 'does not wet' in 0, while guessing that metals alone are wetted gets 50. No nitride, silica or passivated face was among these. The search can miss a form's lowest cluster, and the slab, its mesh or a sheet's cell can be too small. A search of twice the effort from another seed, on 25 random pairs whose surface mostly stays intact, ended over 0.1 eV lower for 8 of 129 structures and as much higher for 1 (by at most 1.2 eV, or 11% of that one's binding against free atoms). It found 6 forms that the first hadn't, and missed 3. With a denser mesh (and a metal one layer thicker) or a wider sheet, the binding per atom of 12 clusters of four against free atoms moved by at most 0.09 eV (2%). Heaped less flat moved by at most 0.11 eV (10% of its mean size), but for one case whose new search missed the lowest heap, by 2.0 eV."], "members": [{"member": "2 atoms", "note": "Its own record lists doubts.", "PBEsol": 0.52, "r²SCAN+rVV10": 0.55, "RPBE": 0.35}, {"member": "3 atoms", "note": "Its own record lists doubts.", "PBEsol": 0.38, "r²SCAN+rVV10": 0.4, "RPBE": 0.25}, {"member": "4 atoms", "note": "Its own record lists doubts.", "PBEsol": 0.32, "r²SCAN+rVV10": 0.35, "RPBE": 0.21}, {"member": "5 atoms", "note": "Its own record lists doubts.", "PBEsol": 0.27, "r²SCAN+rVV10": 0.3, "RPBE": 0.17}, {"member": "6 atoms", "note": "Its own record lists doubts.", "PBEsol": 0.23, "r²SCAN+rVV10": 0.26, "RPBE": 0.14}], "agreement": {"margin": 0.04, "all methods": {"on_each_member's_sign": {"agree": 5, "disagree": 0}, "on_each_pair's_order": {"agree": 7, "disagree": 0, "too_close_to_tell": 3}}, "r²SCAN+rVV10 against PBEsol": {"on_each_member's_sign": {"agree": 5, "disagree": 0}, "on_each_pair's_order": {"agree": 9, "disagree": 0, "too_close_to_tell": 1}, "mean_difference": 0.028, "mean_absolute_difference_as_percent_of_the_mean_size": 8.1, "mean_absolute_difference_in_changes_between_members_as_percent_of_their_mean_size": 2.9}, "RPBE against PBEsol": {"on_each_member's_sign": {"agree": 5, "disagree": 0}, "on_each_pair's_order": {"agree": 7, "disagree": 0, "too_close_to_tell": 3}, "mean_difference": -0.12, "mean_absolute_difference_as_percent_of_the_mean_size": 34.9, "mean_absolute_difference_in_changes_between_members_as_percent_of_their_mean_size": 27.5}}}, {"quantity": "heaped less flat, for the whole cluster (positive if flat is lower), in eV", "methods_and_checks": ["Slab DFT in our DFT code, on the lowest flat and heaped clusters that a search with learned potentials and DFT found. Each semilocal method relaxed those, and any hybrid's or VASP's values are single points. A positive binding is a gain. One that breaks or much stretches a bond of the slab counts as reacted, and is used only where no other was found, or where most clusters react. A cluster is heaped if an atom sits on top of others, or stands over 1.2 Å above one and clearly further from the slab, so an upright one counts. Any other is called flat, and can be tilted, puckered or even three-dimensional. Either may be a saddle. This method missed our own marks against measurements. In r²SCAN+rVV10, dimers' binding on metals had a median error of 47% (0.09 eV; always guessing the measured median gives 34%), too strong in 6 of 14, with the right sign in 10 of 11 changes over 0.1 eV. Lone atoms' binding, nearly all on metals, had a median error of 26% (0.53 eV; always guessing the measured median gives 15%), too strong in 21 of 26, with the right sign in 48 of 62 changes over 0.1 eV. Whether the flat cluster of six is the lower gave the observed wetting in 50 of 59 pairs, and wrongly said 'wets' in 9 and 'does not wet' in 0, while guessing that metals alone are wetted gets 50. No nitride, silica or passivated face was among these. The search can miss a form's lowest cluster, and the slab, its mesh or a sheet's cell can be too small. A search of twice the effort from another seed, on 25 random pairs whose surface mostly stays intact, ended over 0.1 eV lower for 8 of 129 structures and as much higher for 1 (by at most 1.2 eV, or 11% of that one's binding against free atoms). It found 6 forms that the first hadn't, and missed 3. With a denser mesh (and a metal one layer thicker) or a wider sheet, the binding per atom of 12 clusters of four against free atoms moved by at most 0.09 eV (2%). Heaped less flat moved by at most 0.11 eV (10% of its mean size), but for one case whose new search missed the lowest heap, by 2.0 eV."], "members": [{"member": "3 atoms", "note": "Its own record lists doubts.", "PBEsol": 1.5, "RPBE": 1.08}, {"member": "4 atoms", "note": "Its own record lists doubts.", "PBEsol": 0.94, "r²SCAN+rVV10": 0.98, "RPBE": 0.66}, {"member": "5 atoms", "note": "Its own record lists doubts.", "PBEsol": 0.95, "r²SCAN+rVV10": 0.99, "RPBE": 0.74}, {"member": "6 atoms", "note": "Its own record lists doubts.", "PBEsol": 0.92, "r²SCAN+rVV10": 0.98, "RPBE": 0.7}], "agreement": {"margin": 0.05, "all methods": {"on_each_member's_sign": {"agree": 4, "disagree": 0}, "on_each_pair's_order": {"agree": 3, "disagree": 0, "too_close_to_tell": 3}}, "RPBE against PBEsol": {"on_each_member's_sign": {"agree": 4, "disagree": 0}, "on_each_pair's_order": {"agree": 3, "disagree": 0, "too_close_to_tell": 3}, "mean_difference": -0.282, "mean_absolute_difference_as_percent_of_the_mean_size": 26.2, "mean_absolute_difference_in_changes_between_members_as_percent_of_their_mean_size": 39.4}, "r²SCAN+rVV10 against PBEsol": {"on_each_member's_sign": {"agree": 3, "disagree": 0}, "on_each_pair's_order": {"agree": 0, "disagree": 0, "too_close_to_tell": 3}, "mean_difference": 0.0467, "mean_absolute_difference_as_percent_of_the_mean_size": 5.0, "mean_absolute_difference_in_changes_between_members_as_percent_of_their_mean_size": null}}}]}